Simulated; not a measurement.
{"formula": "BiTi2Se6", "space_group": "C2/m", "property": "Bader charges", "method": {"name": "r²SCAN+rVV10, with Bader's analysis of the density", "program": "our DFT code", "known_error": "In our tests on over 100 crystals, our DFT code's and VASP's mean charges of an element differed by 0.01 e in the median, and by about 0.3 e at most, in perchlorates, where our DFT code's match a calculation with all the electrons."}, "notes": ["Sites are numbered by element in the order of the structure's list, and are given only where an element's atoms differ by 0.05 e or more.", "A Bader charge is not an oxidation state: in a salt it's usually smaller, and in an alloy it also counts how the atoms share the space.", "Our own script averages the atoms' charges, and gives any maximum of the density on a bond between two like atoms of a non-metal or metalloid to those atoms.", "Electrons between the atoms, as in an electride, count as an atom's unless the density has a maximum there.", "The values leave out spin–orbit coupling."], "structure": {"cell": {"a": 16.685, "b": 3.646, "c": 7.466, "beta": 102.12}, "sites": [["Ti", "4i", 0.3283, 0, 0.6549], ["Bi", "2a", 0, 0, 0], ["Se", "4i", 0.1757, 0, 0.1073], ["Se", "4i", 0.1717, 0, 0.5897], ["Se", "4i", 0.4853, 0, 0.7022]], "relaxed_in": "r²SCAN+rVV10", "starting_structure": "a guess, made by putting other elements into a known structure and scaling its cell"}, "values": {"mean_charges_e": {"Bi": 1.11, "Ti": 1.72, "Se": -0.76}, "charges_of_unlike_sites_e": {"Se1": -0.78, "Se2": -0.85, "Se3": -0.64}, "mean_basin_volumes_Å3": {"Ti": 9.7, "Bi": 22.1, "Se": 30.1}}, "ground_state": {"method": "r²SCAN+rVV10", "program": "our DFT code", "energy_above_hull_meV_per_atom": 92, "magnetic_order": "none"}, "run_times": {"this_property": ["Our DFT code, r²SCAN+rVV10 single point with Bader charges (9 atoms, 450 k-points): 20 s on 16 vCPUs (AMD EPYC)."]}}